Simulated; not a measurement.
{"property": "binding of a point defect to a dislocation", "host": "Ru", "host_structure": "hcp", "dislocation": "basal ⟨a⟩ edge dislocation", "burgers_vector": "1/3⟨11-20⟩, 2.69 Å long", "line": "⟨1-100⟩", "glide_plane": "(0001)", "defect": "interstitial S", "series": ["Interstitials at the basal ⟨a⟩ edge dislocation in Ru, by defect", "Interstitial S at the dislocations of Ru, by dislocation", "Interstitial S at the basal ⟨a⟩ edge dislocation in hcp elements, by host"], "definition": "The defect's energy in the perfect crystal less that at its best place found at the core, each over the same cell without it, so that a positive value means attraction. The defect is defined by the atoms added and removed, and may take any shape.", "cell": "A periodic cell of 744 atoms, 9.3 Å long along the line, has two straight dislocations of opposite sign. Each lies 23 Å from the nearest other, and the cell was strained to cancel its mean normal stresses across the line, which leaves shear stresses of up to 1.7 GPa. Like dislocations repeat every 42 Å on a glide plane, which makes a split or spread core narrower than a lone one. One dislocation takes the defect.", "method": "Plane-wave PAW DFT in our DFT code, at 0 K, with no vibrations or spin–orbit coupling. Every run has a cutoff of 330 eV (the middle of its fade, and below the program's default for many elements), with our DFT code's larger frozen core for Ru, and Gaussian smearing of 0.25 eV. PBEsol relaxed the structures, at its own lattice. The values in r²SCAN and RPBE are single points on those, scaled to each one's own volume. Each supercell's energy follows our DFT code's search for lower electronic states, magnetic ones included. The reference is a perfect supercell of 256 atoms with the same length along the line. Forces are under 0.02 eV/Å, with the atoms over 11 Å across the line from the defect held, on a 1×1×2 k-mesh that is shifted by a quarter step. Half-shifted meshes of 2×2×6 and 3×3×7 in the two cells, run from the same moments with no new search, change PBEsol's binding by +0.04 eV, which is added to each method's value. They also decide between places within 0.08 eV.", "search": "At the core the learned potential PET-MAD made 72 relaxations, from unlike hollows and other places and from random leaps. DFT relaxed 4 structures: the lowest of those. The perfect crystal was searched likewise, with 3 in DFT.", "known_errors": "This kind of calculation narrowly missed its check against measurements. r²SCAN gave 9 of 13 bindings within a factor of 1.5 (median error 18%), while H in Al, N in Fe, O in Ta and Ag in Al were 36 to 70% too weak. Differences between like cases had 13 of 16 signs right, but a median error of 53%, where 50% was allowed. That covers only the hosts Al, Fe, Ni, Cu, Ag, Ta and W. In a test with embedded-atom potentials, this cell bound a vacancy 35% more strongly in Mg and 9% more strongly in Zr than a cell over twice as wide. In 5 DFT repeats, a line at least half as long again changed the binding by 0.015 eV (3%) on average. In 11 random cases, a search twice as wide and from another seed changed none by over 0.03 eV (3%). On nine bindings in Al, Cu, Mo and W, eight of them in smaller cells, r²SCAN in VASP differed by 0.012 eV (2%) on average, and by at most 0.035 eV (9%). On 27 in Al, Nb and Ta it differed by 0.029 eV (4%) on average, and most for Fe, whose moments differed too: by 0.12 eV (14%) in Ta, and by 0.23 eV in Nb, where our DFT code found no binding. In 58 tests of r²SCAN, PBEsol and RPBE on small cells, these settings gave forces within 0.5% of those at 600 eV with the default cores.", "binding_energy_eV": {"PBEsol": 5.17, "r²SCAN": 5.21, "RPBE": 4.73}, "agreement": "All find attraction. They span 0.48 eV, or 10% of their mean size.", "by_place": {"about": "PBEsol's binding at each unlike place that it relaxed, on the relaxations' mesh, plus the finer meshes' change of the best place's binding. So the other rows can be 0.1 eV off.", "columns": ["x from the core's middle (Å)", "y", "the clean site's volume (% over the crystal's)", "nearest atoms", "binding (eV)"], "rows": [[-1.1, 2.0, 7.3, "7 Ru at 2.20–2.59 Å", 5.17], [-1.1, 1.4, 5.9, "6 Ru at 2.19–2.38 Å", 4.85], [-2.4, 1.5, 6.0, "6 Ru at 2.19–2.46 Å", 4.54], [-1.0, 1.4, 4.6, "8 Ru at 2.15–2.68 Å", 4.32]]}, "structures_in_PBEsol": {"about": "Of the main states. Atoms are given in Å from the guest, with z along the line, and at the core y normal to (0001). The crystal's nearest neighbours are 2.66 Å apart. An interstitial's clean site is the six nearest atoms of the clean cell. A Löwdin charge depends on its basis, and suits only a comparison of the two places.", "clean_core": {"atoms_unlike_the_crystal's_by_common_neighbour_analysis_in_4.66_ang_of_line": {"fcc": 4, "other": 10}}, "at_the_core": {"ang_from_the_core's_middle": 2.3, "side": "away from the extra half-plane (stretched)", "clean_site's_Voronoi_volume_percent_over_the_crystal's": 7.3, "nearest_atoms": "7 Ru at 2.20–2.59 Å", "host_atoms_that_moved_over_0.3_bonds": 0, "Lowdin_charge_e": 0.16, "moment_added_to_the_cell_muB": 0.0, "atoms": ["S 0.00 0.00 0.00", "Ru 0.00 -0.34 2.17", "Ru 2.02 -0.37 -0.87", "Ru -2.03 -0.27 -0.90", "Ru -0.08 1.75 -1.58", "Ru 1.57 1.75 0.79", "Ru -1.62 1.80 0.79", "Ru 0.06 -2.52 0.59", "Ru -0.53 -0.33 -3.18", "Ru -1.17 -2.53 -1.74", "Ru 1.25 -2.56 -1.79", "Ru -2.44 -2.45 0.61", "Ru 3.27 -0.26 1.54", "Ru 2.54 -2.54 0.61", "Ru -3.33 -0.19 1.50", "Ru -0.05 1.87 3.23", "Ru 3.04 1.85 -1.60", "Ru -3.06 1.96 -1.61"]}, "in_the_perfect_crystal": {"nearest_atoms": "6 Ru at 2.11–2.14 Å", "host_atoms_that_moved_over_0.3_bonds": 0, "Lowdin_charge_e": 0.46, "moment_added_to_the_cell_muB": 0.0, "atoms": ["S 0.00 0.00 0.00", "Ru 1.57 -1.09 -0.89", "Ru -1.57 -1.09 -0.89", "Ru 0.00 -1.09 1.80", "Ru 0.00 1.25 -1.73", "Ru -1.51 1.24 0.87", "Ru 1.51 1.25 0.87", "Ru 0.00 -1.00 -3.13", "Ru -2.74 -1.00 1.58", "Ru 2.74 -1.00 1.58", "Ru 0.00 1.17 3.15", "Ru -2.75 1.17 -1.57", "Ru 2.75 1.17 -1.57", "Ru 0.00 -3.14 -1.56", "Ru -1.36 -3.14 0.79", "Ru 1.36 -3.14 0.79", "Ru 0.00 3.31 1.57", "Ru 1.36 3.31 -0.78", "Ru -1.36 3.31 -0.78"]}}, "run_times": ["PBEsol relaxation of the host alone in the dipole's cell, with a search for lower electronic states, in our DFT code (744 atoms): 293 s on one H200.", "a search of a defect's sites and shapes, with the learned potential PET-MAD, 2 runs (256 to 744 atoms): 417 to 590 s each on 16 vCPUs (Intel Xeon).", "PBEsol relaxation of the defect in the dipole's cell, with a search for lower electronic states, in our DFT code, 4 runs (745 atoms): 222 to 228 s each on one H100.", "PBEsol single point of the host alone in the dipole's cell, on a finer mesh, in our DFT code, 2 runs (744 atoms): 91 to 172 s each on one H200.", "PBEsol single point of the defect in the dipole's cell, on a finer mesh, in our DFT code, which lacked memory, which ended unfinished: 983 s on 32 vCPUs (AMD EPYC).", "PBEsol single point of the defect in the dipole's cell, on a finer mesh, in our DFT code (745 atoms): 164 s on one H100.", "r²SCAN single point of the defect in the dipole's cell, with a search for lower electronic states, in our DFT code (745 atoms): 375 s on one H100.", "r²SCAN single point of the host alone in the dipole's cell, with a search for lower electronic states, in our DFT code (744 atoms): 313 s on one H200.", "RPBE single point of the defect in the dipole's cell, with a search for lower electronic states, in our DFT code (745 atoms): 205 s on one H100.", "RPBE single point of the host alone in the dipole's cell, with a search for lower electronic states, in our DFT code (744 atoms): 185 s on one H200.", "PBEsol relaxation of the host alone in the perfect supercell, with a search for lower electronic states, in our DFT code (256 atoms): 671 s on 16 vCPUs (AMD EPYC).", "PBEsol relaxation of the defect in the perfect supercell, with a search for lower electronic states, in our DFT code, 3 runs (257 atoms): 27 to 29 s each on one H100.", "PBEsol single point of the host alone in the perfect supercell, on a finer mesh, in our DFT code (256 atoms): 28 s on one H200.", "PBEsol single point of the defect in the perfect supercell, on a finer mesh, in our DFT code (257 atoms): 30 s on one H100.", "r²SCAN single point of the defect in the perfect supercell, with a search for lower electronic states, in our DFT code (257 atoms): 37 s on one H100.", "r²SCAN single point of the host alone in the perfect supercell, with a search for lower electronic states, in our DFT code (256 atoms): 1,040 s on 16 vCPUs (AMD EPYC).", "RPBE single point of the defect in the perfect supercell, with a search for lower electronic states, in our DFT code (257 atoms): 23 s on one H100.", "RPBE single point of the host alone in the perfect supercell, with a search for lower electronic states, in our DFT code (256 atoms): 582 s on 16 vCPUs (AMD EPYC)."]}